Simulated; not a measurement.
{"series": "Thermal ALD from Ir(MeCp)(chd) and H2", "what_changes": "the film or its face", "about": "These values are gathered from the members' own records, and the series may have further members that aren't given here. A pair of members is compared in the methods that have both. The methods disagree on it if two put it in opposite orders, each by more than any stated margin, and it's otherwise too close to tell if one is within that margin. Signs are counted likewise. A percentage is null where the mean size is within the margin. Agreement between methods doesn't show that they're right.", "quantities": [{"quantity": "the lowest temperature at which the film grows, limited or not, in K", "methods_and_checks": ["Our own mean-field simulations of thermal ALD on one face of the film, every 25 °C from 50 to 650 °C, with rate constants from plane-wave DFT: rev-vdW-DF2's structures and vibrations, and each functional's single points. Doses are 10 Pa of the precursor for 2 s and 100 Pa of each co-reactant for 10 s. optB88-vdW is close kin to rev-vdW-DF2, and RPBE has no dispersion, which can give a molecule a false barrier to landing. The model has only the film's own surface and buries free carbon only where a quantity says so, so it can miss the decomposition that ends a real window. It assumes that by-products never return, so that an uphill cycle can run, that a dose of Si or B limits itself, and that just one layer of a compound film can react in a cycle, and mixes freely. It also assumes that H and a co-reactant's own species don't crowd the precursor's, though in DFT's layers they do. Many windows rest on that, so a note gives rev-vdW-DF2's value with shared crowding where it differs. Each cycle has its own list of steps, whose choice can change a carbon-bearing precursor's growth hundreds of times, and decide whether there is any. A full layer can jam, since a step's products need their whole size in it, which can give a false lack of growth. Growth can be very sensitive to those sizes: making one residue 7% smaller cut one cycle's a hundredfold, and giving fragments that differ only in H their own sizes, in place of one, moved some onsets by over 200 K, in several functionals alike. Growth counts as the film's where it's near its composition, the precursor doesn't go on depositing with its residues, and no one foreign solid stays favoured, with over one atom a nm² of its foreign elements on the face, through all the doses (in unlimited growth, the precursor's) of the last cycle, or of most of the last ones where they swing. One usually is after some dose, so a real film may be impure. Growth doesn't count as self-limited where a longer dose of the precursor, or of a co-reactant with Al or Zn, was found to raise the deposit steeply, to several layers. All four functionals put every checked deposition from a halide, a carbonyl or RuO4 too far uphill, by about half of its enthalpy's mean size, so a lack of growth, or etching, may be false even where they agree. This model missed our pass mark against published processes (70% of each outcome right, and temperatures within 50 K, better than guessing their median and 75% in order). So did an earlier version, whose cases guided its changes. It ran at its own doses, on flat faces, and is fitted to no case, but wasn't built blind to any. Growth counted, self-limited or not, at any temperature that the paper tried, unless one foreign solid stayed favoured. The figures are rev-vdW-DF2's. Its new cases are too few for a pass. Of 6 processes that grew the metal, it grew it in 3, but all of those are just old cases with one more dose. In 6 that grew an oxide or a nitride, it grew no metal, but nothing else either. For 7 precursors, its temperatures of decomposition were a mean 219 K from the published ones (42% of the absolute temperature; +162 K with its sign), or 120 K (23%; +40 K) if their carbon can become graphite, against 85 K for guessing their median. Many of the published ones are only upper bounds, and one is disputed. On the old cases, which are no test of the changes, it grew the metal in 19 of the 24 that did (RPBE in 4, and rev-vdW-DF2 in 2 if every adsorbate crowds every other), and wrongly in 3 of the 11 that didn't. It was off by 78 K (16%; +58 K) in 18 lowest reported temperatures of growth, against 47 K for guessing, and by 267 K (50%; +255 K) in 8 of decomposition, or 126 K (24%; +37 K) with graphite, against 86 K. Temperatures outside 50 to 650 °C count as those ends, and without graphite 9 of the 15 precursors didn't decompose below 650 °C. Most of the processes that grew the metal burn the ligands of Ru, Rh or Ir, and none confirms the model's growth from a chloride, or of a silicide or an aluminide. The model also missed our pass mark on published processes for Co, Cu, Ni, Pt, W and four nitrides, with no silicide or aluminide among them. They were listed beforehand, but the model was then changed after runs on closely related cycles, and a few weren't calculated. In rev-vdW-DF2 it grew the metal in 13 of 15 that did (7 if every adsorbate crowds every other, and 4 in RPBE), though two of those were only a Cu precursor's own decomposition. The count stayed at 13 until more of nitrogen's steps were added, which made it 14, but that came after these results had been seen, so the gain is no test. It grew the metal in just 2 of 12 more that had been set aside as poorer tests. It grew a conducting nitride in 2 of 10 that did, and only from 450 °C. Of 28 that gave an oxide, another nitride or nothing, it wrongly grew the conductor in 11 (4 with that crowding), and nothing in 14. With O₂ or O₃ as the only co-reactant, all 12 processes of Co, Cu, Ni and W really gave oxides, but it gave the metal in 7. It was off by a mean 122 K (23% of the absolute temperature; +89 K with its sign) in 11 lowest reported temperatures of growth, most of all on the nitrides, against 79 K for guessing their median. In 11 temperatures of decomposition, many only bounds and none on Cu or Ni, it was off by 264 K (51%; +264 K), or 135 K (26%; +84 K) with graphite, against 66 K. Those figures count as 650 °C the 2 that didn't grow below that, and the 7 that didn't decompose (1 with graphite)."], "members": [{"member": "Ir(100)", "note": "With shared crowding, 648 K. The cycles already deposit from 448 K in optB88-vdW (solid C) and 598 K in RPBE (solid C), and only the favouring of that solid keeps this from counting. How much of it would form wasn't calculated. At 325 °C rev-vdW-DF2 favours solid C after Ir(MeCp)(chd), by 0.98 eV an atom. The model keeps such atoms on top, for another dose to remove, so a real film may be less pure, or that solid. As the precursor lands, a ligand already lets go of much of its hold on the metal, so its binding includes that, and its first barriers aren't those of the whole molecule. Whether a search finds such a form is partly chance, and can make similar precursors' binding differ by over 2 eV. The precursor's carbon has no sink in the model's main runs, so any that stays shuts the face, and limits the growth by assumption. A lack of deposition by the precursor alone, or a window's upper end, is therefore no sign that it's stable. In the other limit, if its carbon can also become graphite with no barrier, which may be too easy, the precursor alone first goes on depositing at 325 °C in rev-vdW-DF2. Only bare C atoms and chains become graphite, so any other fragments can jam the face, and delay that by over 100 K.", "rev-vdW-DF2": 523.0, "r²SCAN+rVV10": 548.0, "optB88-vdW": 523.0, "RPBE": 873.0}, {"member": "Ir(111)", "note": "None up to 923 K in rev-vdW-DF2 and RPBE. How much of it would form wasn't calculated. The precursor's carbon has no sink in the model's main runs, so any that stays shuts the face, and limits the growth by assumption. A lack of deposition by the precursor alone, or a window's upper end, is therefore no sign that it's stable. In the other limit, if its carbon can also become graphite with no barrier, which may be too easy, the precursor alone first goes on depositing at 425 °C in rev-vdW-DF2. Only bare C atoms and chains become graphite, so any other fragments can jam the face, and delay that by over 100 K.", "optB88-vdW": 923.0}, {"member": "Ir(211)", "note": "The cycles already deposit from 348 K in rev-vdW-DF2 (solid C), 373 K in r²SCAN+rVV10 (solid C) and 348 K in optB88-vdW (solid C), and only the favouring of that solid keeps this from counting. How much of it would form wasn't calculated. At 375 °C rev-vdW-DF2 favours solid C after Ir(MeCp)(chd), by 0.79 eV an atom. The model keeps such atoms on top, for another dose to remove, so a real film may be less pure, or that solid. In the model all sites are alike, and each fragment and top has the best place that was found, so on this face every site can act as the step's edge, and the terraces have no paths of their own. As the precursor lands, a ligand already lets go of much of its hold on the metal, so its binding includes that, and its first barriers aren't those of the whole molecule. Whether a search finds such a form is partly chance, and can make similar precursors' binding differ by over 2 eV. The precursor's carbon has no sink in the model's main runs, so any that stays shuts the face, and limits the growth by assumption. A lack of deposition by the precursor alone, or a window's upper end, is therefore no sign that it's stable. In the other limit, if its carbon can also become graphite with no barrier, which may be too easy, the precursor alone first goes on depositing at 75 °C in rev-vdW-DF2. Only bare C atoms and chains become graphite, so any other fragments can jam the face, and delay that by over 100 K. Growth counts as self-limited at 200 to 400 and 475 to 650 °C in rev-vdW-DF2; 200, 300 to 400 and 525 to 650 °C in r²SCAN+rVV10; 275 and 550 to 650 °C in optB88-vdW, though it's unlimited at a lower temperature. Only thresholds tell the two apart, so it may still rise in step with the dose. At 350 °C in rev-vdW-DF2 the cycles don't settle, but swing, and their mean is given. Such swings need the model's uniform layer, and may not be real.", "r²SCAN+rVV10": 473.0, "RPBE": 398.0}]}, {"quantity": "the lowest temperature at which the precursor by itself goes on depositing its metal, or a carbide, nitride, oxide or phosphide of it, in K", "methods_and_checks": ["Our own mean-field simulations of thermal ALD on one face of the film, every 25 °C from 50 to 650 °C, with rate constants from plane-wave DFT: rev-vdW-DF2's structures and vibrations, and each functional's single points. Doses are 10 Pa of the precursor for 2 s and 100 Pa of each co-reactant for 10 s. optB88-vdW is close kin to rev-vdW-DF2, and RPBE has no dispersion, which can give a molecule a false barrier to landing. The model has only the film's own surface and buries free carbon only where a quantity says so, so it can miss the decomposition that ends a real window. It assumes that by-products never return, so that an uphill cycle can run, that a dose of Si or B limits itself, and that just one layer of a compound film can react in a cycle, and mixes freely. It also assumes that H and a co-reactant's own species don't crowd the precursor's, though in DFT's layers they do. Many windows rest on that, so a note gives rev-vdW-DF2's value with shared crowding where it differs. Each cycle has its own list of steps, whose choice can change a carbon-bearing precursor's growth hundreds of times, and decide whether there is any. A full layer can jam, since a step's products need their whole size in it, which can give a false lack of growth. Growth can be very sensitive to those sizes: making one residue 7% smaller cut one cycle's a hundredfold, and giving fragments that differ only in H their own sizes, in place of one, moved some onsets by over 200 K, in several functionals alike. Growth counts as the film's where it's near its composition, the precursor doesn't go on depositing with its residues, and no one foreign solid stays favoured, with over one atom a nm² of its foreign elements on the face, through all the doses (in unlimited growth, the precursor's) of the last cycle, or of most of the last ones where they swing. One usually is after some dose, so a real film may be impure. Growth doesn't count as self-limited where a longer dose of the precursor, or of a co-reactant with Al or Zn, was found to raise the deposit steeply, to several layers. All four functionals put every checked deposition from a halide, a carbonyl or RuO4 too far uphill, by about half of its enthalpy's mean size, so a lack of growth, or etching, may be false even where they agree. This model missed our pass mark against published processes (70% of each outcome right, and temperatures within 50 K, better than guessing their median and 75% in order). So did an earlier version, whose cases guided its changes. It ran at its own doses, on flat faces, and is fitted to no case, but wasn't built blind to any. Growth counted, self-limited or not, at any temperature that the paper tried, unless one foreign solid stayed favoured. The figures are rev-vdW-DF2's. Its new cases are too few for a pass. Of 6 processes that grew the metal, it grew it in 3, but all of those are just old cases with one more dose. In 6 that grew an oxide or a nitride, it grew no metal, but nothing else either. For 7 precursors, its temperatures of decomposition were a mean 219 K from the published ones (42% of the absolute temperature; +162 K with its sign), or 120 K (23%; +40 K) if their carbon can become graphite, against 85 K for guessing their median. Many of the published ones are only upper bounds, and one is disputed. On the old cases, which are no test of the changes, it grew the metal in 19 of the 24 that did (RPBE in 4, and rev-vdW-DF2 in 2 if every adsorbate crowds every other), and wrongly in 3 of the 11 that didn't. It was off by 78 K (16%; +58 K) in 18 lowest reported temperatures of growth, against 47 K for guessing, and by 267 K (50%; +255 K) in 8 of decomposition, or 126 K (24%; +37 K) with graphite, against 86 K. Temperatures outside 50 to 650 °C count as those ends, and without graphite 9 of the 15 precursors didn't decompose below 650 °C. Most of the processes that grew the metal burn the ligands of Ru, Rh or Ir, and none confirms the model's growth from a chloride, or of a silicide or an aluminide. The model also missed our pass mark on published processes for Co, Cu, Ni, Pt, W and four nitrides, with no silicide or aluminide among them. They were listed beforehand, but the model was then changed after runs on closely related cycles, and a few weren't calculated. In rev-vdW-DF2 it grew the metal in 13 of 15 that did (7 if every adsorbate crowds every other, and 4 in RPBE), though two of those were only a Cu precursor's own decomposition. The count stayed at 13 until more of nitrogen's steps were added, which made it 14, but that came after these results had been seen, so the gain is no test. It grew the metal in just 2 of 12 more that had been set aside as poorer tests. It grew a conducting nitride in 2 of 10 that did, and only from 450 °C. Of 28 that gave an oxide, another nitride or nothing, it wrongly grew the conductor in 11 (4 with that crowding), and nothing in 14. With O₂ or O₃ as the only co-reactant, all 12 processes of Co, Cu, Ni and W really gave oxides, but it gave the metal in 7. It was off by a mean 122 K (23% of the absolute temperature; +89 K with its sign) in 11 lowest reported temperatures of growth, most of all on the nitrides, against 79 K for guessing their median. In 11 temperatures of decomposition, many only bounds and none on Cu or Ni, it was off by 264 K (51%; +264 K), or 135 K (26%; +84 K) with graphite, against 66 K. Those figures count as 650 °C the 2 that didn't grow below that, and the 7 that didn't decompose (1 with graphite)."], "members": [{"member": "Ir(100)", "note": "No temperature can be given in rev-vdW-DF2, r²SCAN+rVV10 and RPBE. With shared crowding, 898 K. As the precursor lands, a ligand already lets go of much of its hold on the metal, so its binding includes that, and its first barriers aren't those of the whole molecule. Whether a search finds such a form is partly chance, and can make similar precursors' binding differ by over 2 eV. The precursor's carbon has no sink in the model's main runs, so any that stays shuts the face, and limits the growth by assumption. A lack of deposition by the precursor alone, or a window's upper end, is therefore no sign that it's stable. In the other limit, if its carbon can also become graphite with no barrier, which may be too easy, the precursor alone first goes on depositing at 325 °C in rev-vdW-DF2. Only bare C atoms and chains become graphite, so any other fragments can jam the face, and delay that by over 100 K.", "optB88-vdW": 798.0}, {"member": "Ir(111)", "note": "No temperature can be given in rev-vdW-DF2, r²SCAN+rVV10, optB88-vdW and RPBE. The precursor's carbon has no sink in the model's main runs, so any that stays shuts the face, and limits the growth by assumption. A lack of deposition by the precursor alone, or a window's upper end, is therefore no sign that it's stable. In the other limit, if its carbon can also become graphite with no barrier, which may be too easy, the precursor alone first goes on depositing at 425 °C in rev-vdW-DF2. Only bare C atoms and chains become graphite, so any other fragments can jam the face, and delay that by over 100 K."}, {"member": "Ir(211)", "note": "No temperature can be given in RPBE. In the model all sites are alike, and each fragment and top has the best place that was found, so on this face every site can act as the step's edge, and the terraces have no paths of their own. As the precursor lands, a ligand already lets go of much of its hold on the metal, so its binding includes that, and its first barriers aren't those of the whole molecule. Whether a search finds such a form is partly chance, and can make similar precursors' binding differ by over 2 eV. The precursor's carbon has no sink in the model's main runs, so any that stays shuts the face, and limits the growth by assumption. A lack of deposition by the precursor alone, or a window's upper end, is therefore no sign that it's stable. In the other limit, if its carbon can also become graphite with no barrier, which may be too easy, the precursor alone first goes on depositing at 75 °C in rev-vdW-DF2. Only bare C atoms and chains become graphite, so any other fragments can jam the face, and delay that by over 100 K.", "rev-vdW-DF2": 348.0, "r²SCAN+rVV10": 373.0, "optB88-vdW": 348.0}]}, {"quantity": "the lowest temperature at which one dose of the precursor by itself leaves a C atom a nm² in broken ligands, in K", "methods_and_checks": ["Our own mean-field simulations of thermal ALD on one face of the film, every 25 °C from 50 to 650 °C, with rate constants from plane-wave DFT: rev-vdW-DF2's structures and vibrations, and each functional's single points. Doses are 10 Pa of the precursor for 2 s and 100 Pa of each co-reactant for 10 s. optB88-vdW is close kin to rev-vdW-DF2, and RPBE has no dispersion, which can give a molecule a false barrier to landing. The model has only the film's own surface and buries free carbon only where a quantity says so, so it can miss the decomposition that ends a real window. It assumes that by-products never return, so that an uphill cycle can run, that a dose of Si or B limits itself, and that just one layer of a compound film can react in a cycle, and mixes freely. It also assumes that H and a co-reactant's own species don't crowd the precursor's, though in DFT's layers they do. Many windows rest on that, so a note gives rev-vdW-DF2's value with shared crowding where it differs. Each cycle has its own list of steps, whose choice can change a carbon-bearing precursor's growth hundreds of times, and decide whether there is any. A full layer can jam, since a step's products need their whole size in it, which can give a false lack of growth. Growth can be very sensitive to those sizes: making one residue 7% smaller cut one cycle's a hundredfold, and giving fragments that differ only in H their own sizes, in place of one, moved some onsets by over 200 K, in several functionals alike. Growth counts as the film's where it's near its composition, the precursor doesn't go on depositing with its residues, and no one foreign solid stays favoured, with over one atom a nm² of its foreign elements on the face, through all the doses (in unlimited growth, the precursor's) of the last cycle, or of most of the last ones where they swing. One usually is after some dose, so a real film may be impure. Growth doesn't count as self-limited where a longer dose of the precursor, or of a co-reactant with Al or Zn, was found to raise the deposit steeply, to several layers. All four functionals put every checked deposition from a halide, a carbonyl or RuO4 too far uphill, by about half of its enthalpy's mean size, so a lack of growth, or etching, may be false even where they agree. This model missed our pass mark against published processes (70% of each outcome right, and temperatures within 50 K, better than guessing their median and 75% in order). So did an earlier version, whose cases guided its changes. It ran at its own doses, on flat faces, and is fitted to no case, but wasn't built blind to any. Growth counted, self-limited or not, at any temperature that the paper tried, unless one foreign solid stayed favoured. The figures are rev-vdW-DF2's. Its new cases are too few for a pass. Of 6 processes that grew the metal, it grew it in 3, but all of those are just old cases with one more dose. In 6 that grew an oxide or a nitride, it grew no metal, but nothing else either. For 7 precursors, its temperatures of decomposition were a mean 219 K from the published ones (42% of the absolute temperature; +162 K with its sign), or 120 K (23%; +40 K) if their carbon can become graphite, against 85 K for guessing their median. Many of the published ones are only upper bounds, and one is disputed. On the old cases, which are no test of the changes, it grew the metal in 19 of the 24 that did (RPBE in 4, and rev-vdW-DF2 in 2 if every adsorbate crowds every other), and wrongly in 3 of the 11 that didn't. It was off by 78 K (16%; +58 K) in 18 lowest reported temperatures of growth, against 47 K for guessing, and by 267 K (50%; +255 K) in 8 of decomposition, or 126 K (24%; +37 K) with graphite, against 86 K. Temperatures outside 50 to 650 °C count as those ends, and without graphite 9 of the 15 precursors didn't decompose below 650 °C. Most of the processes that grew the metal burn the ligands of Ru, Rh or Ir, and none confirms the model's growth from a chloride, or of a silicide or an aluminide. The model also missed our pass mark on published processes for Co, Cu, Ni, Pt, W and four nitrides, with no silicide or aluminide among them. They were listed beforehand, but the model was then changed after runs on closely related cycles, and a few weren't calculated. In rev-vdW-DF2 it grew the metal in 13 of 15 that did (7 if every adsorbate crowds every other, and 4 in RPBE), though two of those were only a Cu precursor's own decomposition. The count stayed at 13 until more of nitrogen's steps were added, which made it 14, but that came after these results had been seen, so the gain is no test. It grew the metal in just 2 of 12 more that had been set aside as poorer tests. It grew a conducting nitride in 2 of 10 that did, and only from 450 °C. Of 28 that gave an oxide, another nitride or nothing, it wrongly grew the conductor in 11 (4 with that crowding), and nothing in 14. With O₂ or O₃ as the only co-reactant, all 12 processes of Co, Cu, Ni and W really gave oxides, but it gave the metal in 7. It was off by a mean 122 K (23% of the absolute temperature; +89 K with its sign) in 11 lowest reported temperatures of growth, most of all on the nitrides, against 79 K for guessing their median. In 11 temperatures of decomposition, many only bounds and none on Cu or Ni, it was off by 264 K (51%; +264 K), or 135 K (26%; +84 K) with graphite, against 66 K. Those figures count as 650 °C the 2 that didn't grow below that, and the 7 that didn't decompose (1 with graphite)."], "members": [{"member": "Ir(100)", "note": "Perhaps lower in rev-vdW-DF2, r²SCAN+rVV10, optB88-vdW and RPBE. As the precursor lands, a ligand already lets go of much of its hold on the metal, so its binding includes that, and its first barriers aren't those of the whole molecule. Whether a search finds such a form is partly chance, and can make similar precursors' binding differ by over 2 eV. The precursor's carbon has no sink in the model's main runs, so any that stays shuts the face, and limits the growth by assumption. A lack of deposition by the precursor alone, or a window's upper end, is therefore no sign that it's stable. In the other limit, if its carbon can also become graphite with no barrier, which may be too easy, the precursor alone first goes on depositing at 325 °C in rev-vdW-DF2. Only bare C atoms and chains become graphite, so any other fragments can jam the face, and delay that by over 100 K.", "rev-vdW-DF2": 323.0, "r²SCAN+rVV10": 323.0, "optB88-vdW": 323.0, "RPBE": 323.0}, {"member": "Ir(111)", "note": "None up to 923 K in RPBE. Perhaps lower in rev-vdW-DF2, r²SCAN+rVV10 and optB88-vdW. The precursor's carbon has no sink in the model's main runs, so any that stays shuts the face, and limits the growth by assumption. A lack of deposition by the precursor alone, or a window's upper end, is therefore no sign that it's stable. In the other limit, if its carbon can also become graphite with no barrier, which may be too easy, the precursor alone first goes on depositing at 425 °C in rev-vdW-DF2. Only bare C atoms and chains become graphite, so any other fragments can jam the face, and delay that by over 100 K.", "rev-vdW-DF2": 323.0, "r²SCAN+rVV10": 323.0, "optB88-vdW": 323.0}, {"member": "Ir(211)", "note": "Perhaps lower in rev-vdW-DF2, r²SCAN+rVV10, optB88-vdW and RPBE. In the model all sites are alike, and each fragment and top has the best place that was found, so on this face every site can act as the step's edge, and the terraces have no paths of their own. As the precursor lands, a ligand already lets go of much of its hold on the metal, so its binding includes that, and its first barriers aren't those of the whole molecule. Whether a search finds such a form is partly chance, and can make similar precursors' binding differ by over 2 eV. The precursor's carbon has no sink in the model's main runs, so any that stays shuts the face, and limits the growth by assumption. A lack of deposition by the precursor alone, or a window's upper end, is therefore no sign that it's stable. In the other limit, if its carbon can also become graphite with no barrier, which may be too easy, the precursor alone first goes on depositing at 75 °C in rev-vdW-DF2. Only bare C atoms and chains become graphite, so any other fragments can jam the face, and delay that by over 100 K.", "rev-vdW-DF2": 323.0, "r²SCAN+rVV10": 323.0, "optB88-vdW": 323.0, "RPBE": 323.0}], "agreement": {"margin": 25.0, "all methods but RPBE": {"on_each_member's_sign": {"agree": 3, "disagree": 0}, "on_each_pair's_order": {"agree": 0, "disagree": 0, "too_close_to_tell": 3}}, "all methods": {"on_each_member's_sign": {"agree": 3, "disagree": 0}, "on_each_pair's_order": {"agree": 0, "disagree": 0, "too_close_to_tell": 3}}, "r²SCAN+rVV10 against rev-vdW-DF2": {"on_each_member's_sign": {"agree": 3, "disagree": 0}, "on_each_pair's_order": {"agree": 0, "disagree": 0, "too_close_to_tell": 3}, "mean_difference": 0.0, "mean_absolute_difference_as_percent_of_the_mean_size": 0.0, "mean_absolute_difference_in_changes_between_members_as_percent_of_their_mean_size": null}, "optB88-vdW against rev-vdW-DF2": {"on_each_member's_sign": {"agree": 3, "disagree": 0}, "on_each_pair's_order": {"agree": 0, "disagree": 0, "too_close_to_tell": 3}, "mean_difference": 0.0, "mean_absolute_difference_as_percent_of_the_mean_size": 0.0, "mean_absolute_difference_in_changes_between_members_as_percent_of_their_mean_size": null}, "RPBE against rev-vdW-DF2": {"on_each_member's_sign": {"agree": 2, "disagree": 0}, "on_each_pair's_order": {"agree": 0, "disagree": 0, "too_close_to_tell": 1}, "mean_difference": 0.0, "mean_absolute_difference_as_percent_of_the_mean_size": 0.0, "mean_absolute_difference_in_changes_between_members_as_percent_of_their_mean_size": null}}}, {"quantity": "the lowest temperature at which the precursor by itself goes on depositing if its carbon can also become graphite with no barrier, in K", "methods_and_checks": ["Our own mean-field simulations of thermal ALD on one face of the film, every 25 °C from 50 to 650 °C, with rate constants from plane-wave DFT: rev-vdW-DF2's structures and vibrations, and each functional's single points. Doses are 10 Pa of the precursor for 2 s and 100 Pa of each co-reactant for 10 s. optB88-vdW is close kin to rev-vdW-DF2, and RPBE has no dispersion, which can give a molecule a false barrier to landing. The model has only the film's own surface and buries free carbon only where a quantity says so, so it can miss the decomposition that ends a real window. It assumes that by-products never return, so that an uphill cycle can run, that a dose of Si or B limits itself, and that just one layer of a compound film can react in a cycle, and mixes freely. It also assumes that H and a co-reactant's own species don't crowd the precursor's, though in DFT's layers they do. Many windows rest on that, so a note gives rev-vdW-DF2's value with shared crowding where it differs. Each cycle has its own list of steps, whose choice can change a carbon-bearing precursor's growth hundreds of times, and decide whether there is any. A full layer can jam, since a step's products need their whole size in it, which can give a false lack of growth. Growth can be very sensitive to those sizes: making one residue 7% smaller cut one cycle's a hundredfold, and giving fragments that differ only in H their own sizes, in place of one, moved some onsets by over 200 K, in several functionals alike. Growth counts as the film's where it's near its composition, the precursor doesn't go on depositing with its residues, and no one foreign solid stays favoured, with over one atom a nm² of its foreign elements on the face, through all the doses (in unlimited growth, the precursor's) of the last cycle, or of most of the last ones where they swing. One usually is after some dose, so a real film may be impure. Growth doesn't count as self-limited where a longer dose of the precursor, or of a co-reactant with Al or Zn, was found to raise the deposit steeply, to several layers. All four functionals put every checked deposition from a halide, a carbonyl or RuO4 too far uphill, by about half of its enthalpy's mean size, so a lack of growth, or etching, may be false even where they agree. This model missed our pass mark against published processes (70% of each outcome right, and temperatures within 50 K, better than guessing their median and 75% in order). So did an earlier version, whose cases guided its changes. It ran at its own doses, on flat faces, and is fitted to no case, but wasn't built blind to any. Growth counted, self-limited or not, at any temperature that the paper tried, unless one foreign solid stayed favoured. The figures are rev-vdW-DF2's. Its new cases are too few for a pass. Of 6 processes that grew the metal, it grew it in 3, but all of those are just old cases with one more dose. In 6 that grew an oxide or a nitride, it grew no metal, but nothing else either. For 7 precursors, its temperatures of decomposition were a mean 219 K from the published ones (42% of the absolute temperature; +162 K with its sign), or 120 K (23%; +40 K) if their carbon can become graphite, against 85 K for guessing their median. Many of the published ones are only upper bounds, and one is disputed. On the old cases, which are no test of the changes, it grew the metal in 19 of the 24 that did (RPBE in 4, and rev-vdW-DF2 in 2 if every adsorbate crowds every other), and wrongly in 3 of the 11 that didn't. It was off by 78 K (16%; +58 K) in 18 lowest reported temperatures of growth, against 47 K for guessing, and by 267 K (50%; +255 K) in 8 of decomposition, or 126 K (24%; +37 K) with graphite, against 86 K. Temperatures outside 50 to 650 °C count as those ends, and without graphite 9 of the 15 precursors didn't decompose below 650 °C. Most of the processes that grew the metal burn the ligands of Ru, Rh or Ir, and none confirms the model's growth from a chloride, or of a silicide or an aluminide. The model also missed our pass mark on published processes for Co, Cu, Ni, Pt, W and four nitrides, with no silicide or aluminide among them. They were listed beforehand, but the model was then changed after runs on closely related cycles, and a few weren't calculated. In rev-vdW-DF2 it grew the metal in 13 of 15 that did (7 if every adsorbate crowds every other, and 4 in RPBE), though two of those were only a Cu precursor's own decomposition. The count stayed at 13 until more of nitrogen's steps were added, which made it 14, but that came after these results had been seen, so the gain is no test. It grew the metal in just 2 of 12 more that had been set aside as poorer tests. It grew a conducting nitride in 2 of 10 that did, and only from 450 °C. Of 28 that gave an oxide, another nitride or nothing, it wrongly grew the conductor in 11 (4 with that crowding), and nothing in 14. With O₂ or O₃ as the only co-reactant, all 12 processes of Co, Cu, Ni and W really gave oxides, but it gave the metal in 7. It was off by a mean 122 K (23% of the absolute temperature; +89 K with its sign) in 11 lowest reported temperatures of growth, most of all on the nitrides, against 79 K for guessing their median. In 11 temperatures of decomposition, many only bounds and none on Cu or Ni, it was off by 264 K (51%; +264 K), or 135 K (26%; +84 K) with graphite, against 66 K. Those figures count as 650 °C the 2 that didn't grow below that, and the 7 that didn't decompose (1 with graphite)."], "members": [{"member": "Ir(100)", "note": "With shared crowding, 573 K. As the precursor lands, a ligand already lets go of much of its hold on the metal, so its binding includes that, and its first barriers aren't those of the whole molecule. Whether a search finds such a form is partly chance, and can make similar precursors' binding differ by over 2 eV. The precursor's carbon has no sink in the model's main runs, so any that stays shuts the face, and limits the growth by assumption. A lack of deposition by the precursor alone, or a window's upper end, is therefore no sign that it's stable. In the other limit, if its carbon can also become graphite with no barrier, which may be too easy, the precursor alone first goes on depositing at 325 °C in rev-vdW-DF2. Only bare C atoms and chains become graphite, so any other fragments can jam the face, and delay that by over 100 K.", "rev-vdW-DF2": 598.0, "r²SCAN+rVV10": 598.0, "optB88-vdW": 573.0, "RPBE": 548.0}, {"member": "Ir(111)", "note": "No temperature can be given in RPBE. With shared crowding, 673 K. The precursor's carbon has no sink in the model's main runs, so any that stays shuts the face, and limits the growth by assumption. A lack of deposition by the precursor alone, or a window's upper end, is therefore no sign that it's stable. In the other limit, if its carbon can also become graphite with no barrier, which may be too easy, the precursor alone first goes on depositing at 425 °C in rev-vdW-DF2. Only bare C atoms and chains become graphite, so any other fragments can jam the face, and delay that by over 100 K.", "rev-vdW-DF2": 698.0, "r²SCAN+rVV10": 748.0, "optB88-vdW": 673.0}, {"member": "Ir(211)", "note": "In the model all sites are alike, and each fragment and top has the best place that was found, so on this face every site can act as the step's edge, and the terraces have no paths of their own. As the precursor lands, a ligand already lets go of much of its hold on the metal, so its binding includes that, and its first barriers aren't those of the whole molecule. Whether a search finds such a form is partly chance, and can make similar precursors' binding differ by over 2 eV. The precursor's carbon has no sink in the model's main runs, so any that stays shuts the face, and limits the growth by assumption. A lack of deposition by the precursor alone, or a window's upper end, is therefore no sign that it's stable. In the other limit, if its carbon can also become graphite with no barrier, which may be too easy, the precursor alone first goes on depositing at 75 °C in rev-vdW-DF2. Only bare C atoms and chains become graphite, so any other fragments can jam the face, and delay that by over 100 K.", "rev-vdW-DF2": 348.0, "r²SCAN+rVV10": 373.0, "optB88-vdW": 348.0, "RPBE": 498.0}], "agreement": {"margin": 25.0, "all methods but RPBE": {"on_each_member's_sign": {"agree": 3, "disagree": 0}, "on_each_pair's_order": {"agree": 3, "disagree": 0}}, "all methods": {"on_each_member's_sign": {"agree": 3, "disagree": 0}, "on_each_pair's_order": {"agree": 3, "disagree": 0}}, "r²SCAN+rVV10 against rev-vdW-DF2": {"on_each_member's_sign": {"agree": 3, "disagree": 0}, "on_each_pair's_order": {"agree": 3, "disagree": 0}, "mean_difference": 25.0, "mean_absolute_difference_as_percent_of_the_mean_size": 4.6, "mean_absolute_difference_in_changes_between_members_as_percent_of_their_mean_size": 14.3}, "optB88-vdW against rev-vdW-DF2": {"on_each_member's_sign": {"agree": 3, "disagree": 0}, "on_each_pair's_order": {"agree": 3, "disagree": 0}, "mean_difference": -16.7, "mean_absolute_difference_as_percent_of_the_mean_size": 3.0, "mean_absolute_difference_in_changes_between_members_as_percent_of_their_mean_size": 7.1}, "RPBE against rev-vdW-DF2": {"on_each_member's_sign": {"agree": 2, "disagree": 0}, "on_each_pair's_order": {"agree": 1, "disagree": 0}, "mean_difference": 50.0, "mean_absolute_difference_as_percent_of_the_mean_size": 21.1, "mean_absolute_difference_in_changes_between_members_as_percent_of_their_mean_size": 80.0}}}, {"quantity": "the width of the film's window of self-limited growth up to 400 °C, in K (25 for each temperature in it)", "methods_and_checks": ["Our own mean-field simulations of thermal ALD on one face of the film, every 25 °C from 50 to 650 °C, with rate constants from plane-wave DFT: rev-vdW-DF2's structures and vibrations, and each functional's single points. Doses are 10 Pa of the precursor for 2 s and 100 Pa of each co-reactant for 10 s. optB88-vdW is close kin to rev-vdW-DF2, and RPBE has no dispersion, which can give a molecule a false barrier to landing. The model has only the film's own surface and buries free carbon only where a quantity says so, so it can miss the decomposition that ends a real window. It assumes that by-products never return, so that an uphill cycle can run, that a dose of Si or B limits itself, and that just one layer of a compound film can react in a cycle, and mixes freely. It also assumes that H and a co-reactant's own species don't crowd the precursor's, though in DFT's layers they do. Many windows rest on that, so a note gives rev-vdW-DF2's value with shared crowding where it differs. Each cycle has its own list of steps, whose choice can change a carbon-bearing precursor's growth hundreds of times, and decide whether there is any. A full layer can jam, since a step's products need their whole size in it, which can give a false lack of growth. Growth can be very sensitive to those sizes: making one residue 7% smaller cut one cycle's a hundredfold, and giving fragments that differ only in H their own sizes, in place of one, moved some onsets by over 200 K, in several functionals alike. Growth counts as the film's where it's near its composition, the precursor doesn't go on depositing with its residues, and no one foreign solid stays favoured, with over one atom a nm² of its foreign elements on the face, through all the doses (in unlimited growth, the precursor's) of the last cycle, or of most of the last ones where they swing. One usually is after some dose, so a real film may be impure. Growth doesn't count as self-limited where a longer dose of the precursor, or of a co-reactant with Al or Zn, was found to raise the deposit steeply, to several layers. All four functionals put every checked deposition from a halide, a carbonyl or RuO4 too far uphill, by about half of its enthalpy's mean size, so a lack of growth, or etching, may be false even where they agree. This model missed our pass mark against published processes (70% of each outcome right, and temperatures within 50 K, better than guessing their median and 75% in order). So did an earlier version, whose cases guided its changes. It ran at its own doses, on flat faces, and is fitted to no case, but wasn't built blind to any. Growth counted, self-limited or not, at any temperature that the paper tried, unless one foreign solid stayed favoured. The figures are rev-vdW-DF2's. Its new cases are too few for a pass. Of 6 processes that grew the metal, it grew it in 3, but all of those are just old cases with one more dose. In 6 that grew an oxide or a nitride, it grew no metal, but nothing else either. For 7 precursors, its temperatures of decomposition were a mean 219 K from the published ones (42% of the absolute temperature; +162 K with its sign), or 120 K (23%; +40 K) if their carbon can become graphite, against 85 K for guessing their median. Many of the published ones are only upper bounds, and one is disputed. On the old cases, which are no test of the changes, it grew the metal in 19 of the 24 that did (RPBE in 4, and rev-vdW-DF2 in 2 if every adsorbate crowds every other), and wrongly in 3 of the 11 that didn't. It was off by 78 K (16%; +58 K) in 18 lowest reported temperatures of growth, against 47 K for guessing, and by 267 K (50%; +255 K) in 8 of decomposition, or 126 K (24%; +37 K) with graphite, against 86 K. Temperatures outside 50 to 650 °C count as those ends, and without graphite 9 of the 15 precursors didn't decompose below 650 °C. Most of the processes that grew the metal burn the ligands of Ru, Rh or Ir, and none confirms the model's growth from a chloride, or of a silicide or an aluminide. The model also missed our pass mark on published processes for Co, Cu, Ni, Pt, W and four nitrides, with no silicide or aluminide among them. They were listed beforehand, but the model was then changed after runs on closely related cycles, and a few weren't calculated. In rev-vdW-DF2 it grew the metal in 13 of 15 that did (7 if every adsorbate crowds every other, and 4 in RPBE), though two of those were only a Cu precursor's own decomposition. The count stayed at 13 until more of nitrogen's steps were added, which made it 14, but that came after these results had been seen, so the gain is no test. It grew the metal in just 2 of 12 more that had been set aside as poorer tests. It grew a conducting nitride in 2 of 10 that did, and only from 450 °C. Of 28 that gave an oxide, another nitride or nothing, it wrongly grew the conductor in 11 (4 with that crowding), and nothing in 14. With O₂ or O₃ as the only co-reactant, all 12 processes of Co, Cu, Ni and W really gave oxides, but it gave the metal in 7. It was off by a mean 122 K (23% of the absolute temperature; +89 K with its sign) in 11 lowest reported temperatures of growth, most of all on the nitrides, against 79 K for guessing their median. In 11 temperatures of decomposition, many only bounds and none on Cu or Ni, it was off by 264 K (51%; +264 K), or 135 K (26%; +84 K) with graphite, against 66 K. Those figures count as 650 °C the 2 that didn't grow below that, and the 7 that didn't decompose (1 with graphite)."], "members": [{"member": "Ir(100)", "note": "With shared crowding, 50 K. The precursor's own deposition leaves 75 K of rev-vdW-DF2's window if its carbon can also become graphite with no barrier. At 325 °C rev-vdW-DF2 favours solid C after Ir(MeCp)(chd), by 0.98 eV an atom. The model keeps such atoms on top, for another dose to remove, so a real film may be less pure, or that solid. As the precursor lands, a ligand already lets go of much of its hold on the metal, so its binding includes that, and its first barriers aren't those of the whole molecule. Whether a search finds such a form is partly chance, and can make similar precursors' binding differ by over 2 eV. The precursor's carbon has no sink in the model's main runs, so any that stays shuts the face, and limits the growth by assumption. A lack of deposition by the precursor alone, or a window's upper end, is therefore no sign that it's stable. In the other limit, if its carbon can also become graphite with no barrier, which may be too easy, the precursor alone first goes on depositing at 325 °C in rev-vdW-DF2. Only bare C atoms and chains become graphite, so any other fragments can jam the face, and delay that by over 100 K.", "rev-vdW-DF2": 175.0, "r²SCAN+rVV10": 150.0, "optB88-vdW": 175.0, "RPBE": 0.0}, {"member": "Ir(111)", "note": "The precursor's carbon has no sink in the model's main runs, so any that stays shuts the face, and limits the growth by assumption. A lack of deposition by the precursor alone, or a window's upper end, is therefore no sign that it's stable. In the other limit, if its carbon can also become graphite with no barrier, which may be too easy, the precursor alone first goes on depositing at 425 °C in rev-vdW-DF2. Only bare C atoms and chains become graphite, so any other fragments can jam the face, and delay that by over 100 K.", "rev-vdW-DF2": 0.0, "optB88-vdW": 0.0, "RPBE": 0.0}, {"member": "Ir(211)", "note": "With shared crowding, 0 K. The precursor's own deposition leaves 25 K of rev-vdW-DF2's window if its carbon can also become graphite with no barrier. At 375 °C rev-vdW-DF2 favours solid C after Ir(MeCp)(chd), by 0.79 eV an atom. The model keeps such atoms on top, for another dose to remove, so a real film may be less pure, or that solid. In the model all sites are alike, and each fragment and top has the best place that was found, so on this face every site can act as the step's edge, and the terraces have no paths of their own. As the precursor lands, a ligand already lets go of much of its hold on the metal, so its binding includes that, and its first barriers aren't those of the whole molecule. Whether a search finds such a form is partly chance, and can make similar precursors' binding differ by over 2 eV. The precursor's carbon has no sink in the model's main runs, so any that stays shuts the face, and limits the growth by assumption. A lack of deposition by the precursor alone, or a window's upper end, is therefore no sign that it's stable. In the other limit, if its carbon can also become graphite with no barrier, which may be too easy, the precursor alone first goes on depositing at 75 °C in rev-vdW-DF2. Only bare C atoms and chains become graphite, so any other fragments can jam the face, and delay that by over 100 K. Growth counts as self-limited at 200 to 400 and 475 to 650 °C in rev-vdW-DF2; 200, 300 to 400 and 525 to 650 °C in r²SCAN+rVV10; 275 and 550 to 650 °C in optB88-vdW, though it's unlimited at a lower temperature. Only thresholds tell the two apart, so it may still rise in step with the dose. At 350 °C in rev-vdW-DF2 the cycles don't settle, but swing, and their mean is given. Such swings need the model's uniform layer, and may not be real.", "optB88-vdW": 0.0, "RPBE": 300.0}]}]}